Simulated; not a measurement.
{"property": "nucleation of a metal on a surface: a small cluster", "metal": "Ta", "atoms": 2, "substrate": "Mo(110), with half a layer of O in threefold hollows (2×1)", "series": ["Ta clusters on Mo(110), with half a layer of O in threefold hollows (2×1), by the number of atoms", "Clusters of 2 atoms on Mo(110), with half a layer of O in threefold hollows (2×1), by the metal", "Clusters of 2 Ta atoms, by the substrate"], "slab": "The slab was cut from the bulk crystal, with 4 atomic layers. The lowest 2 are held at the bulk's places. Its cell has 72 atoms. The pattern of O is borrowed from W(110).", "method": "Plane-wave PAW DFT, with a dipole correction, a 3×3 k-mesh and 0.15 eV of Gaussian smearing, from which the energies are extrapolated to none. r²SCAN+rVV10 (cutoff 570 eV) chose the structures. RPBE (510 eV) and PBEsol (510 eV) relaxed those again wherever they give a value, with no wider search. All are on r²SCAN+rVV10's lattice. In the DFT code each final energy had a search for lower electronic states with collinear spins, which doesn't try every magnetic order. There is no spin–orbit, zero-point or thermal term, and no vibrations were calculated. The free atom is in each method's lowest state, which needn't be the real atom's.", "search": "The learned potentials PET-MAD-S v1.6.0 and PET-OMat-S v1.0.0 (with D3) and a third one relaxed 486 random, grown and altered starts, some of them as deep as the lone adatom, and any that split or came within 4.3 Å of its periodic image was dropped. r²SCAN+rVV10 at 450 eV on a 2×2 k-mesh shifted off Γ began to relax 11 of their low structures, and went on with 2, of which 1 had the full settings. A potential also chose some of the relaxations' steps, but every structure here ends on DFT's own forces (at most 0.06 eV/Å, or 0.08 in the other relaxed methods). The lone adatom was relaxed from a structure that another search had found. In RPBE the lone adatom is a lower one, at another site or spin than the one that is printed, from a separate search for its diffusion in the same cell. The clusters had no such search, so that is left out of the agreement on the binding's sign.", "definitions": "On the learned potentials most of this metal's clusters break bonds of this surface, so flat and heaped ones aren't compared. The energies are of the lowest structure that was met by relaxing clusters onto the surface, and include any reaction, so the binding against free atoms is only a lower bound. A positive binding is a gain.", "known_errors": "This method missed our own marks against measurements. In r²SCAN+rVV10, dimers' binding on metals had a median error of 47% (0.09 eV; always guessing the measured median gives 34%), too strong in 6 of 14, with the right sign in 10 of 11 changes over 0.1 eV. Lone atoms' binding, nearly all on metals, had a median error of 26% (0.53 eV; always guessing the measured median gives 15%), too strong in 21 of 26, with the right sign in 48 of 62 changes over 0.1 eV. Whether the flat cluster of six is the lower gave the observed wetting in 50 of 59 pairs, and wrongly said 'wets' in 9 and 'does not wet' in 0, while guessing that metals alone are wetted gets 50. No nitride, silica or passivated face was among these. A search of twice the effort from another seed, on 5 random pairs of this sort, ended over 0.1 eV lower for 3 of 10 structures and as much higher for 1 (by at most 0.6 eV, or 4% of that one's binding against free atoms).", "doubts": ["Some of these results are doubtful; see the notes after them."], "energies_eV": {"binding per atom, against lone adatoms": {"r²SCAN+rVV10": 1.08, "RPBE": 0.81, "PBEsol": 1.0}, "energy per atom over the bulk metal": {"r²SCAN+rVV10": 0.17, "RPBE": 0.07, "PBEsol": 0.27}, "binding per atom, against free atoms": {"r²SCAN+rVV10": 8.13, "RPBE": 7.4, "PBEsol": 8.66}}, "agreement_on_the_sign": {"binding per atom, against lone adatoms": "all 2 methods agree"}, "structures_in_r²SCAN+rVV10": {"surface_cell_ang": [[10.89, 0.0], [-3.63, 10.27]], "lowest": {"shape": "a line", "distances_between_neighbours_ang": [3.03], "each_atom's_nearest_in_the_slab_ang": ["O 1.89, O 1.93, O 2.04", "O 1.94, O 2.07"], "heights_over_the_clean_slab's_highest_atom_but_H_ang": [0.98, 0.81], "slab_bonds_parted": {"Mo–O": 4}, "largest_move_of_a_slab_atom_but_H_ang": 4.04, "bader_charge_e": 3.11, "atoms'_Hirshfeld_moments_muB": [0.0, 0.0], "moment_of_the_cell_muB": 0.0, "work_function_eV": 4.45, "binding_within_the_cluster_lifted_off_and_frozen_eV": 1.98, "binding_of_that_frozen_cluster_to_the_slab_eV": 14.28, "distance_to_its_periodic_image_ang": 8.1, "atoms_from_its_middle_ang": ["Ta 1.43 -0.50 0.08", "Ta -1.43 0.50 -0.08"], "nearest_slab_atoms_ang": ["O 2.72 0.83 -0.27", "O -0.05 0.03 1.20", "O 2.62 -2.01 -0.61", "O -3.41 0.47 -0.66", "Mo 0.27 -0.37 -2.15", "Mo -2.37 -0.54 -2.22", "Mo -0.55 2.19 -1.95", "Mo 3.27 -0.34 -2.02", "Mo -3.18 2.16 -1.99", "Mo 1.21 -2.81 -2.05"]}}, "lone_adatom": {"binding_against_the_free_atom_eV": {"r²SCAN+rVV10": 7.05, "RPBE": 6.59, "PBEsol": 7.66}, "in_r²SCAN+rVV10": {"each_atom's_nearest_in_the_slab_ang": ["O 1.82, O 2.03"], "heights_over_the_clean_slab's_highest_atom_but_H_ang": [0.83], "slab_bonds_parted": {"Mo–O": 2}, "largest_move_of_a_slab_atom_but_H_ang": 1.64, "bader_charge_e": 1.31, "atoms'_Hirshfeld_moments_muB": [0.0], "moment_of_the_cell_muB": 0.0, "work_function_eV": 4.72}}, "free_atom's_unpaired_electrons": {"r²SCAN+rVV10": 3.0, "RPBE": 3.0, "PBEsol": 3.0}, "bulk_metal_cohesive_energy_eV": {"r²SCAN+rVV10": 8.3, "RPBE": 7.48, "PBEsol": 8.93}, "clean_slab_in_r²SCAN+rVV10": {"work_function_eV": 5.16}, "notes_on_the_results": {"doubts": ["On the learned potentials, bonds of the slab parted under 100% of the clusters of four that were let down on it. Such structures are many, so a lower one may well have been missed, for the lone adatom too."]}, "run_times": ["relaxations with a learned potential, and not DFT, 3 runs (73 to 74 atoms): 10 to 16 s each on one shared H100.", "search for a cluster's structures on the learned potential PET-MAD-S v1.6.0, 2 runs (73 to 74 atoms): 310 to 621 s each on 8 vCPUs (AMD EPYC).", "search for a cluster's structures on the learned potential PET-OMat-S v1.0.0, 2 runs (73 to 74 atoms): 349 to 815 s each on 8 vCPUs (AMD EPYC, Intel Xeon).", "r²SCAN+rVV10 points of a first look at a cluster, in the DFT code, 11 runs (73 to 74 atoms): 11 to 21 s each on one H100.", "r²SCAN+rVV10 points of a first look at a cluster (first steps chosen on PET-MAD-S v1.6.0, corrected to them), in the DFT code, 5 runs (73 to 74 atoms): 18 to 31 s each on one H100.", "r²SCAN+rVV10 points of a first look at a cluster (first steps chosen on PET-OMat-S v1.0.0, corrected to them), in the DFT code, 3 runs (73 to 74 atoms): 17 to 23 s each on one H100.", "r²SCAN+rVV10 points that relax a cluster, with the search for lower states (first steps chosen on PET-MAD-S v1.6.0, corrected to them), in the DFT code, 3 runs (73 to 74 atoms): 56 to 68 s each on one H100.", "search for a cluster's structures at the lone adatom's depth, on the learned potential PET-MAD-S v1.6.0 (74 atoms): 129 s on 16 vCPUs (Intel Xeon).", "search for a cluster's structures at the lone adatom's depth, on the learned potential PET-OMat-S v1.0.0 (74 atoms): 145 s on 16 vCPUs (AMD EPYC).", "RPBE points that relax a cluster, with the search for lower states (first steps chosen on PET-MAD-S v1.6.0, corrected to them), in the DFT code, 2 runs (73 to 74 atoms): 32 to 36 s each on one H100.", "PBEsol points that relax a cluster, with the search for lower states (first steps chosen on PET-MAD-S v1.6.0, corrected to them), in the DFT code, 2 runs (73 to 74 atoms): 34 to 90 s each on one H100.", "r²SCAN+rVV10 single points of a cluster lifted off its slab, with the search for lower states, in the DFT code (2 atoms): 15 s on one H100.", "r²SCAN+rVV10 relaxation of a clean slab (72 atoms): 692 s on 16 vCPUs (AMD EPYC).", "test of whether clusters break a slab's bonds, on the learned potential PET-MAD-S v1.6.0 (76 atoms): 256 s on 4 vCPUs (AMD EPYC).", "test of whether clusters break a slab's bonds, on the learned potential PET-OMat-S v1.0.0 (76 atoms): 170 s on 4 vCPUs (Intel Xeon).", "drawing of a cluster's random starts, 5 runs (73 to 75 atoms): 3 to 4 s each on 4 vCPUs (AMD EPYC, Intel Xeon).", "r²SCAN+rVV10 points that relax a cluster (first steps chosen on PET-MAD-S v1.6.0, corrected to them), in the DFT code, 2 runs (73 atoms): 17 to 24 s each on one H100.", "RPBE relaxation of a clean slab, 2 runs (72 atoms): 84 to 401 s each on 16 vCPUs (AMD EPYC).", "PBEsol relaxation of a clean slab, 2 runs (72 atoms): 57 to 295 s each on 16 vCPUs (AMD EPYC).", "r²SCAN+rVV10 points that relax a cluster, with the search for lower states, in the DFT code (73 atoms): 48 s on one H100.", "RPBE points that relax a cluster, with the search for lower states, in the DFT code (73 atoms): 30 s on one H100.", "PBEsol points that relax a cluster, with the search for lower states, in the DFT code (73 atoms): 42 s on one H100.", "r²SCAN+rVV10 single point of a clean slab, with the search for lower states, in the DFT code (72 atoms): 1,004 s on 16 vCPUs (Intel Xeon).", "r²SCAN+rVV10 states of a free atom in the DFT code (1 atoms): 64 s on 8 vCPUs (AMD EPYC).", "r²SCAN+rVV10 relaxation of a bulk metal in the DFT code (1 atoms): 18 s on 8 vCPUs (AMD EPYC).", "RPBE single point of a clean slab, with the search for lower states, in the DFT code (72 atoms): 368 s on 16 vCPUs (AMD EPYC).", "RPBE states of a free atom in the DFT code (1 atoms): 22 s on 8 vCPUs (AMD EPYC).", "RPBE relaxation of a bulk metal in the DFT code (1 atoms): 14 s on 8 vCPUs (AMD EPYC).", "PBEsol single point of a clean slab, with the search for lower states, in the DFT code (72 atoms): 280 s on 16 vCPUs (AMD EPYC).", "PBEsol states of a free atom in the DFT code (1 atoms): 22 s on 8 vCPUs (AMD EPYC).", "PBEsol relaxation of a bulk metal in the DFT code (1 atoms): 12 s on 8 vCPUs (AMD EPYC)."]}